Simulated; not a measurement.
{"property": "nucleation of a metal on a surface: a small cluster, flat against heaped", "metal": "Sn", "atoms": 4, "substrate": "bare TiN(100)", "series": ["Sn clusters on bare TiN(100), by the number of atoms", "Clusters of 4 atoms on bare TiN(100), by the metal", "Clusters of 4 Sn atoms, by the substrate"], "slab": "The slab was cut from the bulk crystal, with 4 atomic layers. The lowest 2 are held at the bulk's places. Its cell has 104 atoms. ", "method": "Plane-wave PAW DFT, with a dipole correction, a 3×3 k-mesh and 0.15 eV of Gaussian smearing, from which the energies are extrapolated to none. r²SCAN+rVV10 (cutoff 510 eV) chose the structures. RPBE (510 eV) and PBEsol (510 eV) relaxed those again wherever they give a value, with no wider search. All are on r²SCAN+rVV10's lattice. In the DFT code each final energy had a search for lower electronic states with collinear spins, which doesn't try every magnetic order. There is no spin–orbit, zero-point or thermal term, and no vibrations were calculated. The free atom is in each method's lowest state, which needn't be the real atom's.", "search": "The learned potentials PET-MAD-S v1.6.0 and PET-OMat-S v1.0.0 (with D3) and a third one relaxed 450 random, grown and altered starts, and any that split or came within 4.3 Å of its periodic image was dropped. r²SCAN+rVV10 at 450 eV on a 2×2 k-mesh shifted off Γ began to relax 17 of their low structures, and went on with 8, of which 4 had the full settings. A potential also chose some of the relaxations' steps, but every structure here ends on DFT's own forces (at most 0.06 eV/Å, or 0.08 in the other relaxed methods).", "definitions": "A cluster is heaped if an atom sits on top of others, or stands over 1.2 Å above one and clearly further from the slab, so an upright one counts. Any other is called flat, and can be tilted, puckered or even three-dimensional. Either may be a saddle. One under which a bond of the slab has parted counts apart, as reacted. Reactions, alloying and defects weren't searched for. But for their difference, the energies are of the lower of flat and heaped, and a positive binding is a gain.", "known_errors": "This method missed our own marks against measurements. In r²SCAN+rVV10, dimers' binding on metals had a median error of 47% (0.09 eV; always guessing the measured median gives 34%), too strong in 6 of 14, with the right sign in 10 of 11 changes over 0.1 eV. Lone atoms' binding, nearly all on metals, had a median error of 26% (0.53 eV; always guessing the measured median gives 15%), too strong in 21 of 26, with the right sign in 48 of 62 changes over 0.1 eV. Whether the flat cluster of six is the lower gave the observed wetting in 50 of 59 pairs, and wrongly said 'wets' in 9 and 'does not wet' in 0, while guessing that metals alone are wetted gets 50. No nitride, silica or passivated face was among these. A search of twice the effort from another seed, on 25 random pairs of this sort, ended over 0.1 eV lower for 8 of 129 structures and as much higher for 1 (by at most 1.2 eV, or 11% of that one's binding against free atoms). It found 6 forms that the first hadn't, and missed 3. With a denser mesh (and a metal one layer thicker) or a wider sheet, the binding per atom of 12 clusters of four against free atoms moved by at most 0.09 eV (2%). Heaped less flat moved by at most 0.11 eV (10% of its mean size), but for one case whose new search missed the lowest heap, by 2.0 eV.", "doubts": ["Some of these results are doubtful; see the notes after them."], "energies_eV": {"heaped less flat, for the whole cluster (positive if flat is lower)": {"r²SCAN+rVV10": 0.83, "RPBE": 0.21, "PBEsol": 1.04}, "binding per atom, against lone adatoms": {"r²SCAN+rVV10": 0.2, "RPBE": 0.32, "PBEsol": 0.34}, "binding of the last atom, against a lone adatom": {"r²SCAN+rVV10": 0.24, "RPBE": 0.25, "PBEsol": 0.57}, "binding per atom, against free atoms": {"r²SCAN+rVV10": 3.21, "RPBE": 2.42, "PBEsol": 3.34}, "binding against two clusters, of 2 and 2 atoms": {"r²SCAN+rVV10": 0.03, "RPBE": 0.26, "PBEsol": 0.19}}, "agreement_on_the_sign": {"heaped less flat, for the whole cluster (positive if flat is lower)": "all 3 methods agree", "binding per atom, against lone adatoms": "all 3 methods agree"}, "structures_in_r²SCAN+rVV10": {"surface_cell_ang": [[10.77, 0.0], [0.0, 10.77]], "flat": {"shape": "planar", "raised_atoms": 0, "distances_between_neighbours_ang": [3.06, 3.06, 3.06, 3.06], "each_atom's_nearest_in_the_slab_ang": ["N 2.31", "N 2.31", "N 2.31", "N 2.31"], "heights_over_the_clean_slab's_highest_atom_but_H_ang": [2.26, 2.26, 2.26, 2.26], "largest_move_of_a_slab_atom_but_H_ang": 0.14, "bader_charge_e": 0.13, "atoms'_Hirshfeld_moments_muB": [0.0, 0.0, 0.0, 0.0], "moment_of_the_cell_muB": 0.0, "work_function_eV": 3.67, "binding_within_the_cluster_lifted_off_and_frozen_eV": 7.32, "binding_of_that_frozen_cluster_to_the_slab_eV": 5.54, "distance_to_its_periodic_image_ang": 6.6, "atoms_from_its_middle_ang": ["Sn -2.12 -0.43 0.00", "Sn -0.43 2.12 0.00", "Sn 0.43 -2.12 0.00", "Sn 2.12 0.43 0.00"], "nearest_slab_atoms_ang": ["N 0.42 -2.07 -2.31", "N -2.07 -0.42 -2.31", "N 2.07 0.42 -2.31", "N -0.42 2.07 -2.31", "Ti 0.00 0.00 -2.27", "Ti 4.18 0.84 -2.37", "Ti -0.84 4.18 -2.37", "Ti 0.84 -4.18 -2.37", "Ti -4.18 -0.84 -2.37", "Ti -2.56 1.70 -2.38", "Ti 1.70 2.56 -2.38", "Ti -1.70 -2.56 -2.38", "Ti 2.56 -1.70 -2.38"]}, "heaped": {"shape": "three-dimensional", "raised_atoms": 1, "distances_between_neighbours_ang": [2.8, 2.8, 2.96, 2.97, 3.17], "each_atom's_nearest_in_the_slab_ang": ["N 4.96", "Ti 3.02, N 3.05, Ti 3.31, N 3.40", "Ti 3.02, N 3.06, Ti 3.31, N 3.39", "N 2.64, Ti 3.04"], "heights_over_the_clean_slab's_highest_atom_but_H_ang": [4.89, 2.7, 2.7, 2.55], "largest_move_of_a_slab_atom_but_H_ang": 0.14, "bader_charge_e": -0.68, "atoms'_Hirshfeld_moments_muB": [0.0, 0.0, 0.0, 0.0], "moment_of_the_cell_muB": 0.0, "work_function_eV": 4.33, "binding_within_the_cluster_lifted_off_and_frozen_eV": 8.39, "binding_of_that_frozen_cluster_to_the_slab_eV": 3.64, "distance_to_its_periodic_image_ang": 7.7, "atoms_from_its_middle_ang": ["Sn -0.23 1.17 1.68", "Sn 1.47 0.73 -0.51", "Sn -1.64 0.12 -0.51", "Sn 0.40 -2.03 -0.66"], "nearest_slab_atoms_ang": ["N 0.52 -2.61 -3.24", "Ti -2.39 1.11 -3.26", "Ti 1.78 1.95 -3.26", "Ti 0.10 -0.48 -3.26", "N 2.20 -0.13 -3.35", "N -1.98 -0.97 -3.35", "N -0.31 1.57 -3.27"]}}, "lone_adatom": {"binding_against_the_free_atom_eV": {"r²SCAN+rVV10": 3.01, "RPBE": 2.1, "PBEsol": 3.0}, "in_r²SCAN+rVV10": {"each_atom's_nearest_in_the_slab_ang": ["N 2.18"], "heights_over_the_clean_slab's_highest_atom_but_H_ang": [2.06], "largest_move_of_a_slab_atom_but_H_ang": 0.12, "bader_charge_e": -0.22, "atoms'_Hirshfeld_moments_muB": [0.0], "moment_of_the_cell_muB": 0.0, "work_function_eV": 3.44}}, "free_atom's_unpaired_electrons": {"r²SCAN+rVV10": 2.0, "RPBE": 2.0, "PBEsol": 2.0}, "clean_slab_in_r²SCAN+rVV10": {"work_function_eV": 2.77}, "other_runs": "Those of the lone adatom, the clean slab and the other references are in this pair's record of two atoms, and each smaller cluster's in its own.", "notes_on_the_results": {"doubts": ["The program questioned the state or energy of the free atom in PBEsol (fractionally_occupied_shell)."]}, "run_times": ["relaxations with a learned potential, and not DFT, 5 runs (108 atoms): 1 to 11 s each on one shared H100.", "search for a cluster's structures on the learned potential PET-MAD-S v1.6.0 (108 atoms): 481 s on 8 vCPUs (AMD EPYC).", "search for a cluster's structures on the learned potential PET-OMat-S v1.0.0 (108 atoms): 225 s on 8 vCPUs (Intel Xeon).", "r²SCAN+rVV10 points of a first look at a cluster, in the DFT code, 6 runs (108 atoms): 127 to 224 s each on 8 vCPUs (AMD EPYC 9755).", "r²SCAN+rVV10 points of a first look at a cluster (first steps chosen on PET-MAD-S v1.6.0, corrected to them), in the DFT code, 6 runs (108 atoms): 139 to 264 s each on 8 vCPUs (AMD EPYC 9755).", "r²SCAN+rVV10 points of a first look at a cluster (first steps chosen on PET-OMat-S v1.0.0, corrected to them), in the DFT code, 5 runs (108 atoms): 141 to 200 s each on 8 vCPUs (AMD EPYC 9755, Intel Xeon).", "r²SCAN+rVV10 points that relax a cluster (first steps chosen on PET-MAD-S v1.6.0, corrected to them), in the DFT code, 2 runs (108 atoms): 217 to 592 s each on 8 vCPUs (AMD EPYC 9755).", "r²SCAN+rVV10 points that relax a cluster, with the search for lower states (first steps chosen on PET-OMat-S v1.0.0, corrected to them), in the DFT code (108 atoms): 1,020 s on 32 vCPUs (AMD EPYC 9755).", "r²SCAN+rVV10 points that relax a cluster, with the search for lower states, in the DFT code, 3 runs (108 atoms): 766 to 1,005 s each on 32 vCPUs (AMD EPYC 9755, Intel Xeon).", "RPBE points that relax a cluster, with the search for lower states (first steps chosen on PET-OMat-S v1.0.0, corrected to them), in the DFT code (108 atoms): 582 s on 32 vCPUs (AMD EPYC 9755).", "PBEsol points that relax a cluster, with the search for lower states (first steps chosen on PET-OMat-S v1.0.0, corrected to them), in the DFT code (108 atoms): 233 s on 32 vCPUs (AMD EPYC).", "r²SCAN+rVV10 single points of a cluster lifted off its slab, with the search for lower states, in the DFT code, 2 runs (4 atoms): 127 to 161 s each on 8 vCPUs (AMD EPYC 9755).", "RPBE points that relax a cluster, with the search for lower states, in the DFT code (108 atoms): 360 s on 32 vCPUs (AMD EPYC).", "PBEsol points that relax a cluster, with the search for lower states, in the DFT code (108 atoms): 594 s on 32 vCPUs (AMD EPYC 9755)."]}